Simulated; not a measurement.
{"formula": "AlAtBr6", "space_group": "P2_1", "property": "Bader charges", "method": {"name": "r²SCAN+rVV10, with Bader's analysis of the density", "program": "our DFT code", "known_error": "In our tests on over 100 crystals, our DFT code's and VASP's mean charges of an element differed by 0.01 e in the median, and by about 0.3 e at most, in perchlorates, where our DFT code's match a calculation with all the electrons."}, "notes": ["Sites are numbered by element in the order of the structure's list, and are given only where an element's atoms differ by 0.05 e or more.", "A Bader charge is not an oxidation state: in a salt it's usually smaller, and in an alloy it also counts how the atoms share the space.", "Our own script averages the atoms' charges, and gives any maximum of the density on a bond between two like atoms of a non-metal or metalloid to those atoms.", "The values leave out spin–orbit coupling.", "The remaining notes are on the crystal's structure and ground state.", "Nearly all the compounds of At from which the hull is built are copies of like elements' compounds, so a missing competing phase is likelier than usual.", "Spin–orbit coupling, left out unless a result names it, is strong in At. In our r²SCAN tests it raised four astatides' formation energies by 0.2 eV per At atom, lowered KAtF₄'s by as much, and narrowed the astatides' gaps by up to 0.9 eV.", "The gap of a halide in r²SCAN+rVV10 is typically 25 to 35% too narrow, by our tests.", "With spin–orbit coupling a gap in r²SCAN+rVV10 is usually too narrow, so it needn't be nearer the real one than the gap without."], "values": {"mean_charges_e": {"Al": 2.35, "At": 1.02, "Br": -0.56}, "charges_of_unlike_sites_e": {"Br1": -0.77, "Br2": -0.66, "Br3": -0.75, "Br4": -0.26, "Br5": -0.26, "Br6": -0.66}, "mean_basin_volumes_Å3": {"Al": 5.3, "At": 33.0, "Br": 38.9}}, "structure": {"cell": {"a": 6.382, "b": 11.591, "c": 7.437, "beta": 97.4}, "sites": [["Al", "2a", 0.0889, 0, 0.0201], ["At", "2a", 0.5208, 0.8453, 0.6969], ["Br", "2a", 0.1903, 0.1292, 0.8185], ["Br", "2a", 0.198, 0.8116, 0.9553], ["Br", "2a", 0.205, 0.0418, 0.3155], ["Br", "2a", 0.1741, 0.397, 0.4913], ["Br", "2a", 0.306, 0.7103, 0.4612], ["Br", "2a", 0.2829, 0.4925, -0.0071]], "relaxed_in": "r²SCAN+rVV10", "starting_structure": "a guess, made by putting other elements into another crystal's structure, with its cell estimated from like compounds, by learned potentials and a fit to DFT's volumes"}, "ground_state": {"method": "r²SCAN+rVV10", "program": "our DFT code", "energy_above_hull_meV_per_atom": 0, "magnetic_order": "none"}, "run_times": {"this_property": ["Our DFT code, r²SCAN+rVV10 single point with Bader charges (16 atoms, 84 k-points): 33 s on 16 vCPUs (Intel Xeon)."]}}